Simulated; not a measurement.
{"material": "F-43m BAs(110) on Fd-3m MgAl₂O₄(110)", "family": "junctions of semiconductors and insulators", "design": {"substrate": "MgAl2O4", "film": "BAs", "fit": 1}, "method": "One abrupt interface between two stoichiometric slabs in vacuum, at 0 K, with the film strained to the substrate. Indices are on the axes of each space group's standard setting. Each crystal was relaxed beforehand in r²SCAN+rVV10 in VASP. The learned potential PET-MAD ranked its faces and endings, and with D3 chose the arrangement, and but for magnetic metals and some other magnets set the film's thinning and inner displacements and each slab's far face, which DFT holds as they are. r²SCAN+rVV10 in our DFT code (PAW, 480 eV, dipole correction) relaxed up to 6 Å on each side of the interface, and the same atoms of each slab alone, for up to three pairs of endings. The values are those of the pair with the highest work of separation less the cost of its two cuts, which is the potential's less what the bare slabs gain in DFT. Band edges are those of the unstrained bulk crystals in HSE06, plus any spin–orbit shift from r²SCAN in VASP, lined up by the atoms' potentials in each slab's middle, and followed to the interface along any field there.", "check_against_measurements": {"summary": "The valence offsets were compared with published measurements on 103 pairs, whatever face was measured, and the conduction offsets on 40, many of them derived from measured gaps. They were 0.91 and 0.93 eV off (root mean square). Half of the valence offsets were within 0.38 eV, but 19 missed by over 1 eV, and the worst by 3.9 eV. Sorted afterwards, those with a face that is said to be made neutral by a partly filled plane, or with a warning of a field, did no better than predicting no change, and those with a gap of over 6 eV were about 1.2 eV off. The work and the dipole are unchecked. About a fifth of the library was added after this comparison: most of its magnets, ordered alloys and semimetals, every crystal of over 24 atoms, and those with Pr, Nd or a noble gas.", "properties": {"valence offset": {"bar": "missed, with a mean error in a change of 0.92 eV, against a bar of 0.35 and 1.76 for predicting no change", "least_change_taken_as_resolved": "0.95 eV"}, "conduction offset": {"bar": "missed, with a mean error in a change of 0.70 eV, against a bar of 0.35 and 1.42 for predicting no change", "least_change_taken_as_resolved": "0.95 eV"}}}, "known_limit": "Our DFT code often warns that a k-mesh, which is shifted off Γ, lacks the crystal's symmetry. For 107 bulk crystals with that warning, the HSE06 gaps were within 0.1 eV of VASP's. Its effect on the slabs is untested.", "warnings": ["Nothing tests how far the two crystals would react in time, or whether this interface could be grown. Other faces, endings or oxygen contents can give very different values."], "caution": "Some of these results are doubtful; see the notes after them.", "substrate": {"formula": "MgAl2O4", "space_group": "Fd-3m", "lattice_lengths_A": [8.062, 8.062, 8.062], "face": "(110)", "cells_in_the_ending": 1, "outer_planes_before_relaxing": "AlO, O at 0.3 Å, Mg₂Al₂O₄ at 1.6 Å, Al₂O₂ at 2.9 Å (the cut goes through a plane of Al₂O₂, and leaves it partly filled, with AlO)", "on_the_relaxed_bare_face": "each element's outermost atom lies at a depth of 0.0 Å for O, 0.3 Å for Al and 1.2 Å for Mg", "hse06_gap_eV": 7.27, "r2scan_rvv10_gap_without_spin_orbit_coupling_eV": 6.22, "spin_orbit_coupling_included": false, "bare_ionisation_energy_eV": 8.0, "bare_electron_affinity_eV": 0.73}, "film": {"formula": "BAs", "space_group": "F-43m", "lattice_lengths_A": [4.78, 4.78, 4.78], "face": "(110)", "cells_in_the_ending": 1, "outer_planes_before_relaxing": "BAs, BAs at 1.7 Å", "on_the_relaxed_bare_face": "each element's outermost atom lies at a depth of 0.0 Å for As and 0.6 Å for B", "note": "The lattice lengths are the unstrained crystal's, and the bare levels the strained film's.", "hse06_gap_eV": 1.75, "r2scan_rvv10_gap_without_spin_orbit_coupling_eV": 1.34, "spin_orbit_coupling_included": true, "bare_ionisation_energy_eV": 5.27, "bare_electron_affinity_eV": 3.52}, "fit": "3 cells of BAs(110) on 1 of MgAl₂O₄(110), with [1-1-2] along [1-10], in 46.0 Å² and 182 atoms; the film is strained by −2.6% and −2.6% in the plane and +1.0% along its normal", "values": {"valence_offset_eV": 4.29, "conduction_offset_eV": -1.23, "work_of_separation_J_per_m2": 1.49, "shortest_distance_across_A": 1.44, "interface_dipole_eV": 1.55, "alignment": "straddling (type I), with the lower conduction edge in BAs and the higher valence edge in BAs"}, "standard_errors": {}, "definitions": {"valence_offset_eV": "The film's valence edge less the substrate's.", "conduction_offset_eV": "The film's conduction edge less the substrate's.", "work_of_separation_J_per_m2": "The energy to part the interface into two relaxed slabs, with the film still strained.", "shortest_distance_across_A": "The shortest distance between an atom of the substrate and one of the film.", "interface_dipole_eV": "How far joining raises the film's levels against the substrate's, from where a common vacuum level puts them."}, "search": ["the learned potential PET-MAD, with D3's dispersion, relaxed 32 placings, and has a work of separation of 1.52 J/m² for this one", "MgAl₂O₄ ends, before relaxing and in one cell of its face, in AlO, O at 0.3 Å, Mg₂Al₂O₄ at 1.6 Å, Al₂O₂ at 2.9 Å (the cut goes through a plane of Al₂O₂, and leaves it partly filled, with AlO)", "BAs ends, before relaxing and in one cell of its face, in BAs, BAs at 1.7 Å"], "other_endings": [], "bonding": "shortest distance across 1.44 Å (B–O, the film's atom first); contacts within 1.17 times their covalent radii and 0.7 Å of both atoms' shortest: B–O 4.4 per nm² at 1.44–1.54 Å, As–Al 2.2 per nm² at 2.47 Å, As–Mg 2.2 per nm² at 2.77 Å", "structure": {"cell_A": [[5.7, 0.0, 0.0], [0.0, 8.062, 0.0], [0.0, 0.0, 57.6]], "symbols": "O Al O Mg Mg Al Al O O O O O O Al Al O O Mg Mg Al Al O O O O O O Al Al O O Mg Mg Al Al O O O O O O Al Al O O Mg Mg Al Al O O O O O O Al Al O O Mg Mg Al Al O O O O O O Al Al O O Mg Mg Al Al O O O O O O Al Al O O Mg Mg Al Al O O O O O Al O B As B As B As B As B As B As B As B As B As B As B As B As B As B As B As B As B As B As B As B As B As B As B As B As B As B As B As B As B As B As B As B As B As B As B As B As B As B As B As B As B As B As", "substrate_atoms": 98, "positions_from_the_learned_potential_A": [[3.7, 4.55, 6.97], [3.01, 3.0, 7.3], [2.93, 1.2, 7.17], [2.95, 5.98, 8.17], [5.48, 4.13, 8.22], [1.57, 0.89, 8.45], [4.17, 0.88, 8.59], [4.21, 2.74, 8.63], [4.38, 7.2, 8.48], [1.48, 2.97, 8.23], [1.4, 7.17, 8.38], [2.78, 1.15, 9.79], [0.07, 0.91, 9.51], [0.06, 6.99, 9.66], [2.87, 3.04, 9.94], [2.86, 4.9, 9.92], [0.0, 5.12, 9.89], [0.01, 1.99, 11.17], [2.85, 7.97, 11.28], [4.29, 5.06, 11.21], [1.42, 5.05, 11.2], [1.26, 6.92, 11.2], [1.56, 3.14, 11.23], [4.46, 6.94, 11.22], [4.14, 3.13, 11.28], [5.7, 5.15, 12.48], [2.85, 4.93, 12.48], [2.85, 3.02, 12.64], [5.7, 7.05, 12.64], [0.0, 0.9, 12.79], [2.85, 1.12, 12.79], [2.85, 6.05, 14.06], [5.7, 4.03, 14.06], [1.43, 1.01, 14.06], [4.28, 1.01, 14.06], [4.12, 2.91, 14.06], [4.43, 7.16, 14.06], [1.58, 2.91, 14.06], [1.27, 7.16, 14.06], [2.85, 1.12, 15.33], [5.7, 0.9, 15.33], [0.0, 7.05, 15.49], [2.85, 3.02, 15.49], [2.85, 4.93, 15.64], [5.7, 5.15, 15.64], [5.7, 2.02, 16.91], [2.85, 0.0, 16.91], [4.28, 5.04, 16.91], [1.43, 5.04, 16.91], [1.27, 6.95, 16.91], [1.58, 3.13, 16.91], [4.43, 6.95, 16.91], [4.12, 3.13, 16.91], [0.0, 5.15, 18.18], [2.85, 4.93, 18.18], [2.85, 3.02, 18.34], [0.0, 7.05, 18.34], [5.7, 0.9, 18.49], [2.85, 1.12, 18.49], [2.85, 6.05, 19.76], [0.0, 4.03, 19.76], [1.43, 1.01, 19.76], [4.28, 1.01, 19.76], [4.12, 2.91, 19.76], [4.43, 7.16, 19.76], [1.58, 2.91, 19.76], [1.27, 7.16, 19.76], [2.85, 1.12, 21.03], [0.0, 0.9, 21.03], [0.0, 7.05, 21.19], [2.85, 3.02, 21.19], [2.85, 4.93, 21.34], [0.0, 5.15, 21.34], [0.0, 2.03, 22.59], [2.85, 7.99, 22.56], [4.28, 5.05, 22.61], [1.42, 5.05, 22.62], [1.24, 6.94, 22.6], [1.58, 3.14, 22.57], [4.44, 6.92, 22.62], [4.14, 3.15, 22.59], [5.69, 5.12, 23.94], [2.84, 4.92, 23.95], [2.87, 3.02, 23.93], [5.64, 7.01, 24.12], [5.64, 0.98, 24.24], [2.92, 1.11, 24.1], [2.79, 6.16, 25.52], [0.02, 3.95, 25.51], [1.48, 0.95, 25.2], [4.23, 0.95, 25.43], [4.06, 2.89, 25.46], [4.34, 7.23, 25.42], [1.56, 2.79, 25.2], [1.31, 7.27, 25.27], [2.71, 1.2, 26.8], [2.63, 3.07, 26.66], [1.11, 3.97, 27.2], [2.94, 3.24, 50.07], [1.18, 4.0, 50.63], [4.14, 6.09, 48.74], [4.13, 4.07, 48.71], [3.19, 3.4, 47.0], [1.27, 4.06, 47.02], [0.34, 3.41, 45.31], [4.12, 4.07, 45.31], [3.19, 3.41, 43.6], [1.27, 4.07, 43.6], [0.34, 3.41, 41.9], [4.12, 4.07, 41.9], [3.19, 3.41, 40.19], [1.27, 4.07, 40.19], [4.14, 6.1, 38.48], [4.12, 4.07, 38.48], [3.19, 3.41, 36.78], [1.27, 4.07, 36.78], [0.34, 3.41, 35.07], [4.12, 4.07, 35.07], [3.19, 3.41, 33.37], [1.27, 4.07, 33.36], [0.33, 3.4, 31.7], [4.13, 4.07, 31.69], [3.17, 3.38, 30.03], [1.26, 4.04, 30.03], [0.38, 3.39, 28.3], [4.12, 4.06, 28.32], [4.84, 0.55, 50.07], [3.08, 1.31, 50.63], [0.34, 3.4, 48.74], [0.33, 1.38, 48.71], [5.09, 0.72, 47.0], [3.17, 1.37, 47.02], [2.24, 0.72, 45.31], [0.32, 1.38, 45.31], [5.09, 0.72, 43.6], [3.17, 1.38, 43.6], [2.24, 0.72, 41.9], [0.32, 1.38, 41.9], [5.09, 0.72, 40.19], [3.17, 1.38, 40.19], [0.34, 3.41, 38.48], [0.32, 1.38, 38.48], [5.09, 0.72, 36.78], [3.17, 1.38, 36.78], [2.24, 0.72, 35.07], [0.32, 1.38, 35.07], [5.09, 0.72, 33.37], [3.17, 1.38, 33.36], [2.23, 0.72, 31.64], [0.31, 1.38, 31.64], [5.07, 0.74, 29.9], [3.14, 1.37, 29.9], [2.16, 0.7, 28.14], [0.18, 1.32, 28.1], [1.04, 5.92, 50.07], [4.98, 6.69, 50.63], [2.24, 0.72, 48.74], [2.23, 6.75, 48.71], [1.29, 6.09, 47.0], [5.07, 6.75, 47.02], [4.14, 6.1, 45.31], [2.22, 6.76, 45.31], [1.29, 6.1, 43.6], [5.07, 6.76, 43.6], [4.14, 6.1, 41.9], [2.22, 6.76, 41.9], [1.29, 6.1, 40.19], [5.07, 6.76, 40.19], [2.24, 0.72, 38.48], [2.22, 6.76, 38.48], [1.29, 6.1, 36.78], [5.07, 6.76, 36.78], [4.14, 6.1, 35.07], [2.22, 6.76, 35.07], [1.29, 6.1, 33.37], [5.07, 6.76, 33.36], [4.15, 6.1, 31.68], [2.23, 6.76, 31.66], [1.31, 6.07, 29.95], [5.12, 6.79, 29.98], [3.93, 6.0, 28.63], [2.18, 6.71, 28.16]], "relaxed_positions_A": [[3.7, 4.55, 6.97], [3.01, 3.0, 7.3], [2.93, 1.2, 7.17], [2.95, 5.98, 8.17], [5.48, 4.13, 8.22], [1.57, 0.89, 8.45], [4.17, 0.88, 8.59], [4.21, 2.74, 8.63], [4.38, 7.2, 8.48], [1.48, 2.97, 8.23], [1.4, 7.17, 8.38], [2.78, 1.15, 9.79], [0.07, 0.91, 9.51], [0.06, 6.99, 9.66], [2.87, 3.04, 9.94], [2.86, 4.9, 9.92], [0.0, 5.12, 9.89], [0.01, 1.99, 11.17], [2.85, 7.97, 11.28], [4.29, 5.06, 11.21], [1.42, 5.05, 11.2], [1.26, 6.92, 11.2], [1.56, 3.14, 11.23], [4.46, 6.94, 11.22], [4.14, 3.13, 11.28], [5.7, 5.15, 12.48], [2.85, 4.93, 12.48], [2.85, 3.02, 12.64], [5.7, 7.05, 12.64], [0.0, 0.9, 12.79], [2.85, 1.12, 12.79], [2.85, 6.05, 14.06], [5.7, 4.03, 14.06], [1.43, 1.01, 14.06], [4.28, 1.01, 14.06], [4.12, 2.91, 14.06], [4.43, 7.16, 14.06], [1.58, 2.91, 14.06], [1.27, 7.16, 14.06], [2.85, 1.12, 15.33], [5.7, 0.9, 15.33], [0.0, 7.05, 15.49], [2.85, 3.02, 15.49], [2.85, 4.93, 15.64], [5.7, 5.15, 15.64], [5.7, 2.02, 16.91], [2.85, 0.0, 16.91], [4.28, 5.04, 16.91], [1.43, 5.04, 16.91], [1.27, 6.95, 16.91], [1.58, 3.13, 16.91], [4.43, 6.95, 16.91], [4.12, 3.13, 16.91], [0.0, 5.15, 18.18], [2.85, 4.93, 18.18], [2.85, 3.02, 18.34], [0.0, 7.05, 18.34], [5.7, 0.9, 18.49], [2.85, 1.12, 18.49], [2.85, 6.05, 19.76], [0.0, 4.03, 19.76], [1.43, 1.01, 19.76], [4.28, 1.01, 19.76], [4.12, 2.91, 19.76], [4.43, 7.16, 19.76], [1.58, 2.91, 19.76], [1.27, 7.16, 19.76], [2.85, 1.12, 21.03], [0.0, 0.9, 21.03], [0.0, 7.05, 21.19], [2.85, 3.02, 21.19], [2.85, 4.93, 21.34], [0.0, 5.15, 21.34], [0.0, 2.02, 22.61], [2.85, 8.0, 22.58], [4.28, 5.05, 22.62], [1.42, 5.05, 22.62], [1.25, 6.94, 22.59], [1.59, 3.13, 22.57], [4.43, 6.93, 22.62], [4.14, 3.15, 22.59], [5.69, 5.12, 23.94], [2.84, 4.92, 23.94], [2.87, 3.01, 23.94], [5.65, 7.02, 24.13], [5.64, 0.97, 24.25], [2.92, 1.12, 24.12], [2.8, 6.15, 25.53], [0.02, 3.97, 25.53], [1.47, 0.94, 25.22], [4.23, 0.95, 25.46], [4.06, 2.9, 25.47], [4.35, 7.22, 25.43], [1.54, 2.8, 25.2], [1.32, 7.26, 25.26], [2.72, 1.21, 26.82], [2.62, 3.06, 26.68], [1.13, 3.98, 27.23], [2.95, 3.25, 50.11], [1.18, 4.01, 50.68], [4.14, 6.1, 48.79], [4.14, 4.08, 48.76], [3.19, 3.41, 47.04], [1.28, 4.07, 47.06], [0.34, 3.42, 45.35], [4.13, 4.08, 45.35], [3.19, 3.42, 43.65], [1.28, 4.08, 43.65], [0.34, 3.42, 41.94], [4.13, 4.08, 41.94], [3.19, 3.42, 40.24], [1.28, 4.08, 40.23], [4.14, 6.11, 38.53], [4.13, 4.08, 38.53], [3.19, 3.42, 36.82], [1.28, 4.08, 36.82], [0.34, 3.42, 35.12], [4.13, 4.08, 35.12], [3.19, 3.42, 33.41], [1.28, 4.08, 33.41], [0.34, 3.41, 31.74], [4.14, 4.08, 31.73], [3.17, 3.39, 30.07], [1.27, 4.06, 30.06], [0.39, 3.41, 28.32], [4.12, 4.08, 28.35], [4.85, 0.56, 50.11], [3.08, 1.32, 50.68], [0.34, 3.41, 48.79], [0.34, 1.39, 48.76], [5.09, 0.73, 47.04], [3.18, 1.39, 47.06], [2.24, 0.73, 45.35], [0.33, 1.39, 45.35], [5.09, 0.73, 43.65], [3.18, 1.39, 43.65], [2.24, 0.73, 41.94], [0.33, 1.39, 41.94], [5.09, 0.73, 40.24], [3.18, 1.39, 40.23], [0.34, 3.42, 38.53], [0.33, 1.39, 38.53], [5.09, 0.73, 36.82], [3.18, 1.39, 36.82], [2.24, 0.73, 35.12], [0.33, 1.39, 35.12], [5.09, 0.73, 33.41], [3.18, 1.39, 33.41], [2.23, 0.73, 31.68], [0.31, 1.39, 31.68], [5.07, 0.75, 29.94], [3.14, 1.37, 29.93], [2.18, 0.7, 28.16], [0.2, 1.34, 28.12], [1.05, 5.93, 50.11], [4.99, 6.7, 50.68], [2.24, 0.73, 48.79], [2.24, 6.77, 48.76], [1.29, 6.1, 47.04], [5.08, 6.76, 47.06], [4.14, 6.11, 45.35], [2.23, 6.77, 45.35], [1.29, 6.11, 43.65], [5.08, 6.77, 43.65], [4.14, 6.11, 41.94], [2.23, 6.77, 41.94], [1.29, 6.11, 40.24], [5.08, 6.77, 40.23], [2.24, 0.73, 38.53], [2.23, 6.77, 38.53], [1.29, 6.11, 36.82], [5.08, 6.77, 36.82], [4.14, 6.11, 35.12], [2.23, 6.77, 35.12], [1.29, 6.11, 33.41], [5.08, 6.77, 33.41], [4.14, 6.1, 31.73], [2.23, 6.77, 31.69], [1.31, 6.08, 29.99], [5.12, 6.8, 30.03], [3.92, 6.01, 28.68], [2.16, 6.72, 28.17]], "largest_force_eV_per_A": 0.068}, "notes_on_the_results": {"warnings": ["MgAl₂O₄'s bare levels, and so the dipole, are those of its partly filled plane, and may be far from a real surface's. So may the line-up, where the crystals hardly bond.", "The joined cell has rearranged, moving an atom of O in MgAl₂O₄ by 2.0 Å, and another search could end elsewhere."]}, "run_times": ["structure search with the learned potential PET-MAD and D3 (182 atoms): 363 s on 16 vCPUs (Intel Xeon).", "r²SCAN+rVV10 potentials and edges of a bulk crystal in our DFT code, 2 runs (2 to 14 atoms): 4 s each on 16 vCPUs (AMD EPYC).", "HSE06 band edges of a bulk crystal in our DFT code, 2 runs (2 to 14 atoms): 8 to 11 s each on 16 vCPUs (Intel Xeon).", "r²SCAN+rVV10 relaxation of a slab in our DFT code, 3 runs (84 to 182 atoms): 94 to 486 s each on 16 vCPUs (AMD EPYC).", "r²SCAN+rVV10 single point of a slab in our DFT code, 3 runs (84 to 182 atoms): 55 to 285 s each on 16 vCPUs (AMD EPYC)."]}